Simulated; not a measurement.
{"title": "Ordered monolayers of R–COOH (R = 12,12,12-trifluorododecyl) on bare Ag(111)", "method": "Plane-wave PAW DFT in VASP 6.6.1, at 0 K with no vibrations. rev-vdW-DF2 relaxed the structures, and r²SCAN+rVV10, optB88-vdW and BEEF-vdW are single points on those. The three vdW-DFs use VASP's recommended PAW datasets at 500 eV, and r²SCAN+rVV10 harder ones at 600 eV. The single points have real-space projectors, a dipole correction and on a metal a finer mesh of k-points than the relaxations. Smearing is Gaussian, of 0.15 eV on a metal and otherwise 0.03, and energies are extrapolated to none. At each density, rigid molecules with extended chains were packed from random starts, the learned potential PET-MAD-S with D3 relaxed and varied the best of those, and DFT relaxed the lowest few. The free molecule is the lowest of up to four conformers, with its chain extended.", "known_errors": "This kind of calculation missed our marks against measured monolayers, each of which was compared at its measured density, or else at the one with the lowest energy per molecule. For 33 layers the change of work function was off by 0.5 to 0.6 eV (69 to 87%, by the functional), mostly too negative, which is about as poor as guessing one value. Only 8 of those were measured from a clean face, and there rev-vdW-DF2 was off by 0.4 eV (56%). The tilts of 22 were off by 23° (109%), mostly too large. The thicknesses of 13 were off by 18%, and the densities of 18 by 19%, both mostly too small. The energies are unchecked. A second, harder search of 55 random layers found a packing over 0.1 eV lower for 3 of them, by up to 0.3 eV (16%). It moved their changes of work function, which depend strongly on the packing, by about 0.14 eV (12%) on average, and by up to 1.6 eV. Finer k-points moved 16 layers' energies by at most 0.02 eV (0.3% on average). The layer is a perfect crystal with at most three molecules in its cell, on a flat face. So small a cell can space the heads unevenly, which overstates a layer's crowding. A real layer has disordered chains, domains and pinholes, and may rebuild the face, as thiolates do on Cu, Ag and Au by binding adatoms. The search started from the stated form of the head, with acidic protons free to move, so another form may be lower. No barrier to forming the layer, or to its falling apart, was calculated. The energies leave out the entropy that a gas loses on binding, and any solvent, so they don't by themselves say which density forms. ", "face": {"name": "bare Ag(111)", "made": "The slab was cut from the bulk crystal, with 4 atomic layers. The lowest 2 are held at the bulk's places. It keeps the lattice constants of r²SCAN+rVV10, and was relaxed again in each layer's own cell."}, "molecule": {"formula": "C₁₃H₂₃F₃O₂", "smiles": "OC(=O)CCCCCCCCCCCC(F)(F)F", "R": "12,12,12-trifluorododecyl"}, "equation": "R–COOH → RCOO* + ½ H₂", "notation": "* marks what is on the face, and a negative energy is downhill from the clean face and the gas. A tilt is from the face's normal, and the thickness runs from the clean face's highest atom to each molecule's highest, both other than H, and is averaged over the cell's molecules. The change of work function is that of the vacuum level over the face, against that under the slab.", "layers": [{"molecules_per_nm²": 4.63, "area_per_molecule_Å²": 21.6, "molecules_in_the_cell": 1, "k_points": "10×10", "energy_of_the_equation_per_molecule_eV": {"rev-vdW-DF2": -1.17, "r²SCAN+rVV10": -1.47, "optB88-vdW": -1.76, "BEEF-vdW": -0.75}, "energy_per_area_in_rev-vdW-DF2_eV_per_nm²": -5.4, "change_of_work_function_eV": {"rev-vdW-DF2": 1.09, "r²SCAN+rVV10": 1.18, "optB88-vdW": 1.11, "BEEF-vdW": 1.34}, "work_function_of_the_clean_slab_eV": {"rev-vdW-DF2": 4.77, "r²SCAN+rVV10": 4.53, "optB88-vdW": 4.8, "BEEF-vdW": 4.65}, "tilt_of_each_tail_degrees": [37], "thickness_Å": 16.1, "gauche_bonds_within_the_cell's_tails": 0, "each_molecule's_bonds_to_the_face_Å": ["O–Ag 2.31, O–Ag 2.38, O–Ag 2.38"], "packings_relaxed_with_the_potential": 60, "DFT's_other_packings_above_it_eV_per_molecule": [0.0, 0.01]}, {"molecules_per_nm²": 3.97, "area_per_molecule_Å²": 25.2, "molecules_in_the_cell": 2, "k_points": "4×9", "energy_of_the_equation_per_molecule_eV": {"rev-vdW-DF2": -1.21, "r²SCAN+rVV10": -1.45, "optB88-vdW": -1.76, "BEEF-vdW": -0.91}, "energy_per_area_in_rev-vdW-DF2_eV_per_nm²": -4.8, "change_of_work_function_eV": {"rev-vdW-DF2": 1.03, "r²SCAN+rVV10": 1.1, "optB88-vdW": 1.07, "BEEF-vdW": 1.25}, "work_function_of_the_clean_slab_eV": {"rev-vdW-DF2": 4.8, "r²SCAN+rVV10": 4.55, "optB88-vdW": 4.81, "BEEF-vdW": 4.67}, "tilt_of_each_tail_degrees": [44, 44], "thickness_Å": 14.8, "gauche_bonds_within_the_cell's_tails": 0, "each_molecule's_bonds_to_the_face_Å": ["O–Ag 2.27, O–Ag 2.31, O–Ag 2.55", "O–Ag 2.27, O–Ag 2.37, O–Ag 2.54"], "packings_relaxed_with_the_potential": 80, "DFT's_other_packings_above_it_eV_per_molecule": [0.09, 0.18]}, {"molecules_per_nm²": 3.47, "area_per_molecule_Å²": 28.8, "molecules_in_the_cell": 1, "k_points": "7×8", "energy_of_the_equation_per_molecule_eV": {"rev-vdW-DF2": -1.21, "r²SCAN+rVV10": -1.43, "optB88-vdW": -1.74, "BEEF-vdW": -0.91}, "energy_per_area_in_rev-vdW-DF2_eV_per_nm²": -4.2, "change_of_work_function_eV": {"rev-vdW-DF2": 0.44, "r²SCAN+rVV10": 0.5, "optB88-vdW": 0.48, "BEEF-vdW": 0.63}, "work_function_of_the_clean_slab_eV": {"rev-vdW-DF2": 4.81, "r²SCAN+rVV10": 4.56, "optB88-vdW": 4.82, "BEEF-vdW": 4.68}, "tilt_of_each_tail_degrees": [51], "thickness_Å": 13.5, "gauche_bonds_within_the_cell's_tails": 0, "each_molecule's_bonds_to_the_face_Å": ["O–Ag 2.26, O–Ag 2.39, O–Ag 2.49"], "packings_relaxed_with_the_potential": 80, "DFT's_other_packings_above_it_eV_per_molecule": [0.03, 0.07]}], "between_the_densities": {"molecules_per_nm²_with_the_lowest_energy_per_molecule": {"rev-vdW-DF2": 3.97, "r²SCAN+rVV10": 4.63, "optB88-vdW": 3.97, "BEEF-vdW": 3.97}, "one_density_is_within_0.05_eV_of_the_lowest_in_every_method": true, "energy_of_each_added_molecule_eV": {"from 3.47 to 3.97 per nm²": {"rev-vdW-DF2": -1.2, "r²SCAN+rVV10": -1.6, "optB88-vdW": -1.9, "BEEF-vdW": -0.9}, "from 3.97 to 4.63 per nm²": {"rev-vdW-DF2": -0.9, "r²SCAN+rVV10": -1.5, "optB88-vdW": -1.7, "BEEF-vdW": 0.2}}, "note": "An added molecule's energy is a small difference between two layers, which magnifies their errors several times."}, "structure_of_one_layer": {"molecules_per_nm²": 3.97, "cell_Å": [[-10.089, -2.496, 0.0], [0.0, -4.993, 0.0], [0.0, 0.0, 42.0]], "atoms_Å": ["Ag -2.88 -3.33 1.00 held", "Ag -1.44 -4.16 3.35 held", "Ag -0.04 -4.98 5.73", "Ag -8.70 -3.32 8.03", "Ag 0.00 -3.33 1.00 held", "Ag -8.65 -6.66 3.35 held", "Ag -7.24 -2.50 5.68", "Ag -5.83 -3.39 7.96", "Ag -1.44 -0.83 1.00 held", "Ag 0.00 -1.66 3.35 held", "Ag -8.67 -5.02 5.74", "Ag -7.25 -5.82 8.08", "Ag -7.21 -5.82 1.00 held", "Ag -5.77 -1.66 3.35 held", "Ag -4.32 -2.51 5.74", "Ag -2.92 -3.32 8.13", "Ag -8.65 -3.33 1.00 held", "Ag -7.21 -4.16 3.35 held", "Ag -5.79 -5.02 5.70", "Ag -4.36 -5.82 8.09", "Ag -5.77 -3.33 1.00 held", "Ag -4.32 -4.16 3.35 held", "Ag -2.92 -5.00 5.74", "Ag -1.47 -0.84 8.08", "Ag -4.32 -5.82 1.00 held", "Ag -2.88 -1.66 3.35 held", "Ag -1.47 -2.49 5.74", "Ag -0.02 -3.29 8.11", "O -4.64 -6.39 10.27", "C -5.65 -7.11 10.57", "O -6.78 -7.10 9.95", "C -5.48 -8.12 11.69", "C -6.76 -8.82 12.14", "C -6.48 -9.75 13.32", "C -7.74 -10.40 13.88", "C -7.43 -11.33 15.05", "C -8.67 -11.93 15.71", "C -8.33 -12.85 16.88", "C -9.56 -13.40 17.60", "C -9.21 -14.30 18.78", "C -10.43 -14.80 19.55", "C -10.03 -15.66 20.75", "C -11.21 -16.12 21.56", "F -12.12 -16.84 20.80", "F -11.92 -15.08 22.09", "F -10.85 -16.93 22.59", "H -4.74 -8.86 11.32", "H -4.99 -7.60 12.53", "H -7.19 -9.39 11.30", "H -7.51 -8.06 12.42", "H -5.76 -10.53 13.00", "H -5.98 -9.18 14.12", "H -8.44 -9.61 14.21", "H -8.26 -10.96 13.08", "H -6.85 -10.78 15.81", "H -6.77 -12.15 14.70", "H -9.27 -12.48 14.96", "H -9.32 -11.10 16.07", "H -7.70 -12.31 17.61", "H -7.72 -13.69 16.51", "H -10.20 -13.95 16.89", "H -10.18 -12.55 17.96", "H -8.54 -13.75 19.48", "H -8.61 -15.16 18.42", "H -11.08 -15.39 18.87", "H -11.03 -13.94 19.89", "H -9.37 -15.11 21.43", "H -9.49 -16.57 20.43", "O -0.18 -3.40 10.37", "C -1.13 -4.15 10.76", "O -2.18 -4.44 10.08", "C -0.96 -4.80 12.13", "C -2.09 -5.73 12.58", "C -1.82 -6.34 13.96", "C -2.91 -7.30 14.42", "C -2.68 -7.90 15.80", "C -3.79 -8.86 16.24", "C -3.56 -9.47 17.62", "C -4.68 -10.43 18.06", "C -4.44 -11.01 19.45", "C -5.55 -11.95 19.93", "C -5.32 -12.39 21.37", "C -6.44 -13.22 21.94", "F -6.68 -14.35 21.19", "F -7.63 -12.54 21.98", "F -6.19 -13.65 23.21", "H -0.00 -5.34 12.09", "H -0.81 -3.98 12.86", "H -2.22 -6.53 11.83", "H -3.05 -5.18 12.59", "H -0.85 -6.88 13.94", "H -1.70 -5.53 14.70", "H -3.89 -6.76 14.43", "H -3.02 -8.11 13.68", "H -2.58 -7.09 16.55", "H -1.71 -8.44 15.81", "H -3.89 -9.67 15.49", "H -4.76 -8.32 16.23", "H -3.47 -8.66 18.37", "H -2.59 -10.00 17.64", "H -4.77 -11.25 17.32", "H -5.65 -9.90 18.04", "H -4.34 -10.18 20.18", "H -3.47 -11.54 19.48", "H -5.60 -12.83 19.27", "H -6.53 -11.43 19.85", "H -5.22 -11.51 22.04", "H -4.39 -12.98 21.47"]}, "run_times": ["rev-vdW-DF2 relaxation of a molecule in VASP, with the learned potential PET-MAD-S choosing the steps, 2 runs (41 atoms): 472 to 849 s each on 32 vCPUs (AMD EPYC).", "single points of a molecule in VASP, in rev-vdW-DF2, optB88-vdW, BEEF-vdW (41 atoms): 527 s on 32 vCPUs (AMD EPYC).", "single points of a molecule in VASP, in r²SCAN+rVV10 (41 atoms): 388 s on 32 vCPUs (Intel Xeon).", "rev-vdW-DF2 relaxation of a molecule in VASP, with the learned potential PET-MAD-S choosing the steps (2 atoms): 160 s on 8 vCPUs (AMD EPYC).", "single points of a molecule in VASP, in rev-vdW-DF2, optB88-vdW, BEEF-vdW (2 atoms): 206 s on 8 vCPUs (AMD EPYC).", "single points of a molecule in VASP, in r²SCAN+rVV10 (2 atoms): 183 s on 8 vCPUs (AMD EPYC).", "search over packings with the learned potential PET-MAD-S and D3, 2 runs (52 to 56 atoms): 228 to 244 s each on 16 vCPUs (AMD EPYC).", "rev-vdW-DF2 relaxation in VASP, with the learned potential PET-MAD-S choosing the steps, 9 runs (52 to 108 atoms): 756 to 2,685 s each on 32 vCPUs (AMD EPYC, Intel Xeon).", "rev-vdW-DF2 relaxation in VASP, with the learned potential PET-MAD-S choosing the steps, 8 runs (12 to 28 atoms): 399 to 2,210 s each on 16 vCPUs (AMD EPYC, Intel Xeon).", "single points in VASP, in rev-vdW-DF2, optB88-vdW, BEEF-vdW, 5 runs (52 to 108 atoms): 1,099 to 3,035 s each on 32 vCPUs (AMD EPYC, Intel Xeon).", "single points in VASP, in r²SCAN+rVV10, 6 runs (12 to 108 atoms): 882 to 5,454 s each on 32 vCPUs (AMD EPYC, Intel Xeon).", "single points in VASP, in rev-vdW-DF2, with spin, 3 runs (52 to 108 atoms): 558 to 900 s each on 32 vCPUs (AMD EPYC).", "single points in VASP, in rev-vdW-DF2, optB88-vdW, BEEF-vdW, 5 runs (12 to 28 atoms): 939 to 2,211 s each on 16 vCPUs (AMD EPYC, Intel Xeon).", "search over packings with the learned potential PET-MAD-S and D3 (108 atoms): 478 s on 32 vCPUs (AMD EPYC)."]}